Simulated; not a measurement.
{"property": "how strain changes a point defect's energies", "host": "polar Hf0.5Zr0.5O2 with its cations ordered", "formula": "HfZrO4", "defect": "Al on a site of Zr paired with Y on a site of Zr", "symbol": "Al_Zr–Y_Zr", "method": "Plane-wave PAW DFT, in a supercell of 144 sites with one k-point away from Γ, Gaussian smearing of 0.01 eV and no symmetry, at 0 K and without vibrations, dispersion or spin–orbit coupling. Each charge starts from its own lowest site, structure and spin, which a search of many sites, rebonded shapes and random moves had found in r²SCAN and HSE06, without strain and with an older build. HSE06 relaxed the atoms to 0.005 eV/Å without strain, and to 0.01 at each strain of the series. DD-r²SCAN and r²SCAN each moved the atoms again, without strain. Each method has its own lattice and elastic constants, and its cutoff's middle is 510 eV in HSE06, 570 eV in DD-r²SCAN and 570 eV in r²SCAN. DD-r²SCAN is a dielectric-dependent global hybrid on r²SCAN, whose 20.5% of exact exchange is the inverse of r²SCAN's optical permittivity. Each relaxed cell was searched for lower electronic states. A strained one starts from the unstrained structure and magnetic order, so another form may come lower under strain. Dipoles come from the stress less the perfect supercell's, averaged over the defect's own symmetry. Charged formation energies have Kumagai and Oba's correction, with r²SCAN's static permittivity and its slope in the strain. Their dipoles take the band edge's own slope, in place of the program's estimated offset.", "known_error": "Against measurements, and as a share of their mean size, HSE06 missed the volumes of 12 dopants in Si, Ge, GaAs and diamond by 20% on average, the pressure shifts of 16 levels in Si, Ge, GaAs and InP by 19%, and the traceless dipoles of 6 defects in Si and diamond by 26%, with every clear sign right. Most of those levels' shifts are largely the band's own. No other host was checked, and so no oxide or nitride.", "definitions": "Strain and stress are positive in tension. The conventional cell's a lies along x and its b in the plane of x and y, and tensors are listed as xx, yy, zz, yz, xz and xy. The elastic dipole is minus the formation energy's slope in the strain, with the atoms' chemical potentials fixed. The relaxation volume is that energy's slope in the pressure, where 1 Å³ is 6.24 meV/GPa. It's the crystal's change of volume at a fixed number of sites. An atom's listed neighbours are only its nearest, and may leave out bonds that are over about a tenth longer. A charged defect's values depend on where its electrons go, and have the Fermi level tied to the valence band's top unless they name the conduction band. Where a strain splits either edge, dipoles and slopes take its mean, while the series takes the highest valence state and the lowest conduction one. Under biaxial strain the crystal is a film on the named plane with a free face, and under uniaxial stress a bar along the named direction with free sides, both by linear elasticity. The values hold only for the printed form and its copies under the host's symmetry. Any form on an unlike site or along an unlike bond wasn't strained, though it can lie close in energy and have slopes of the other sign.", "notes": ["At the charge -2: In the search this pair lay above its separated parts at every Fermi level, so it isn't bound, and would last only while they can't move.", "By the search it can also take the charge +1, at which it wasn't strained."], "host_crystal": {"space_group": "Pc", "a_b_c_Å": {"HSE06": [5.256, 5.046, 5.072], "DD-r²SCAN": [5.242, 5.034, 5.059], "r²SCAN": [5.265, 5.051, 5.078]}, "β_in_HSE06_degrees": 90.2, "volume_per_atom_Å3": {"HSE06": 11.21, "DD-r²SCAN": 11.13, "r²SCAN": 11.25}, "bulk_modulus_GPa": {"HSE06": 215, "DD-r²SCAN": 227, "r²SCAN": 214}, "elastic_constants_in_HSE06_GPa": {"C11": 370, "C12": 141, "C13": 105, "C22": 415, "C23": 132, "C25": 3, "C33": 406, "C35": 3, "C44": 95, "C46": -2, "C55": 88, "C66": 130}, "band_gap_eV": {"HSE06": 5.63, "DD-r²SCAN": 6.36, "r²SCAN": 4.47}, "gap_under_pressure_meV_per_GPa": {"HSE06": 10.9, "DD-r²SCAN": 13.5, "r²SCAN": 13.0}, "dipole_to_add_per_unit_charge_for_the_conduction_band_in_HSE06_eV": [-0.3, 3.6, 4.3, 0.0, 0.6, 0.0]}, "states": [{"charge": 0, "net_spin_μB": 0, "structure_in_HSE06": {"point_group_within_0.1_Å": "1", "in_words": "One Al has 5 O at 1.83 to 2.00 Å and 1 O at 2.18 Å, and lies 0.44 Å from a site of Zr, which in the perfect crystal has 7 neighbours at a mean 2.16 Å. One Y has 7 O at 2.19 to 2.37 Å, and lies on a site of Zr, which in the perfect crystal has 7 neighbours at a mean 2.16 Å. The host's other largest moves are O by 0.94 Å and O by 0.41 Å.", "nearest_atoms_Å": ["Al 1.22 1.48 0.14", "Y -1.22 -1.48 -0.14", "O 2.66 2.24 0.98", "O 0.12 2.62 1.12", "O 1.45 0.04 -1.04", "O 0.79 0.28 1.56", "O 0.43 2.56 -1.36", "O -0.01 0.15 -1.07", "O 0.23 -2.49 1.15", "O -2.96 -0.35 -1.00", "O -2.35 -2.87 -1.50", "O -2.52 -2.84 1.13", "O -1.84 -0.40 1.74", "O 0.43 -2.51 -1.50"]}, "Bader_charges_and_volumes_in_HSE06": "Al +2.59 e and 3.5 Å³; Y +2.27 e and 11.4 Å³; the perfect host's Hf +2.78 e and 9.7 Å³; the perfect host's O -1.38 e and 11.9 Å³; the perfect host's Zr +2.74 e and 9.8 Å³", "elastic_dipole_eV": {"HSE06": [5.7, 8.2, 11.5, -4.5, -1.9, -0.1], "DD-r²SCAN": [5.1, 7.8, 11.5, -4.7, -2.2, 0.0], "r²SCAN": [4.9, 7.6, 10.9, -4.5, -2.0, 0.1]}, "relaxation_volume_Å3": {"HSE06": 6.3, "DD-r²SCAN": 5.8, "r²SCAN": 5.8}, "slopes_of_the_formation_energy": {"meV_per_%_of_biaxial_strain": {"(0 0 1)": {"HSE06": -72, "DD-r²SCAN": -61, "r²SCAN": -58}}, "meV_per_%_of_strain_under_uniaxial_stress": {"[1 0 0]": {"HSE06": -14, "DD-r²SCAN": -7, "r²SCAN": -6}}}}, {"charge": -2, "net_spin_μB": 0, "structure_in_HSE06": {"point_group_within_0.1_Å": "1", "in_words": "One Al has 6 O at 1.91 to 2.06 Å, and lies 0.29 Å from a site of Zr, which in the perfect crystal has 7 neighbours at a mean 2.16 Å. One Y has 7 O at 2.15 to 2.46 Å, and lies on a site of Zr, which in the perfect crystal has 7 neighbours at a mean 2.16 Å. The host's other largest moves are O by 0.34 Å and O by 0.30 Å.", "nearest_atoms_Å": ["Al 1.18 -1.25 0.07", "Y -1.18 1.25 -0.07", "O 2.19 -2.64 -0.78", "O 0.80 -2.19 1.69", "O -0.40 -2.12 -0.76", "O 0.54 0.04 -1.34", "O 0.18 0.10 1.20", "O 2.69 -0.22 1.02", "O -0.34 3.03 -0.93", "O -2.34 -0.17 -1.41", "O -1.86 2.27 1.84", "O -3.08 2.29 -0.89", "O -2.54 -0.16 1.23", "O 3.18 0.09 -1.54"]}, "Bader_charges_and_volumes_in_HSE06": "Al +2.59 e and 3.6 Å³; Y +2.27 e and 11.5 Å³", "elastic_dipole_eV": {"HSE06": [4.2, 7.2, 6.7, -5.5, -5.0, 2.9], "DD-r²SCAN": [4.1, 7.3, 6.8, -5.8, -5.4, 3.0], "r²SCAN": [3.8, 6.8, 6.4, -5.5, -5.1, 2.9]}, "relaxation_volume_Å3": {"HSE06": 4.5, "DD-r²SCAN": 4.3, "r²SCAN": 4.2}, "relaxation_volume_with_the_Fermi_level_at_the_conduction_band_Å3": {"HSE06": 1.0, "DD-r²SCAN": 0.0, "r²SCAN": 0.0}, "slopes_of_the_formation_energy": {"meV_per_%_of_biaxial_strain": {"(0 0 1)": {"HSE06": -76, "DD-r²SCAN": -73, "r²SCAN": -66}}, "meV_per_%_of_strain_under_uniaxial_stress": {"[1 0 0]": {"HSE06": -10, "DD-r²SCAN": -6, "r²SCAN": -5}}}}], "levels": [{"transition": "(0/-2)", "notes": ["These charges' lowest forms are different centres, on unlike sites, along unlike axes or with their parts exchanged. So this level and its shifts hold only if the defect can move from one to the other."], "above_the_valence_band_eV": {"HSE06": 1.47, "DD-r²SCAN": 1.72, "r²SCAN": 0.58}, "growth_of_its_distance_from_the_valence_band_meV_per_GPa": {"HSE06": -6, "DD-r²SCAN": -5, "r²SCAN": -5}, "growth_of_its_distance_from_the_conduction_band_meV_per_GPa": {"HSE06": 16, "DD-r²SCAN": 18, "r²SCAN": 18}}], "agreement_of_the_methods": "Each of the defect's volumes and slopes has 3 methods. Of the 9 that aren't close to zero, they differ on the sign of 1 (the volume of the charge -2 at the conduction band), and their range is a median 17% of the largest size. They agree on the order of the charges' volumes.", "series_in_HSE06": {"hydrostatic_pressure": {"volume_change_%": [-1.5, 0.0, 1.5], "pressure_GPa": [3.38, 0.0, -3.06], "band_gap_eV": [5.668, 5.627, 5.598], "charge_0": {"change_in_formation_energy_meV": [121, 0, -131], "mean_distance_from_Al_to_its_5_nearest_O_Å": [1.895, 1.898, 1.901], "mean_distance_from_Y_to_its_7_nearest_O_Å": [2.249, 2.261, 2.274]}, "charge_-2": {"change_in_formation_energy_meV": [90, 0, -91], "mean_distance_from_Al_to_its_6_nearest_O_Å": [1.975, 1.983, 1.991], "mean_distance_from_Y_to_its_6_nearest_O_Å": [2.249, 2.258, 2.267]}, "(0/-2)_between_different_centres_above_the_valence_band_eV": [1.45, 1.466, 1.486]}, "biaxial_strain_on_(0 0 1)": {"strain_%": [-2.0, -1.0, 0.0, 1.0, 2.0], "stress_GPa": [-10.21, -4.89, 0.0, 4.36, 8.01], "volume_change_per_unit_strain": 1.42, "band_gap_eV": [5.648, 5.638, 5.627, 5.625, 5.643], "rise_of_the_valence_top_beyond_its_mean_slope_meV": [0, -1, 0, -4, -19], "charge_0": {"change_in_formation_energy_meV": [88, 58, 0, -84, -186], "mean_distance_from_Al_to_its_5_nearest_O_Å": [1.898, 1.898, 1.898, 1.898, 1.898], "mean_distance_from_Y_to_its_7_nearest_O_Å": [2.241, 2.25, 2.261, 2.272, 2.284]}, "charge_-2": {"change_in_formation_energy_meV": [100, 66, 0, -86, -180], "mean_distance_from_Al_to_its_6_nearest_O_Å": [1.972, 1.978, 1.983, 1.988, 1.991], "mean_distance_from_Y_to_its_6_nearest_O_Å": [2.243, 2.251, 2.258, 2.265, 2.271]}, "(0/-2)_between_different_centres_above_the_valence_band_eV": [1.471, 1.47, 1.466, 1.465, 1.469]}, "uniaxial_stress_along_[1 0 0]": {"strain_%": [-1.0, 0.0, 1.0], "stress_GPa": [-3.24, 0.0, 2.98], "volume_change_per_unit_strain": 0.55, "band_gap_eV": [5.607, 5.627, 5.648], "charge_0": {"change_in_formation_energy_meV": [9, 0, -19], "mean_distance_from_Al_to_its_5_nearest_O_Å": [1.899, 1.898, 1.896], "mean_distance_from_Y_to_its_7_nearest_O_Å": [2.256, 2.261, 2.266]}, "charge_-2": {"change_in_formation_energy_meV": [4, 0, -17], "mean_distance_from_Al_to_its_6_nearest_O_Å": [1.983, 1.983, 1.983], "mean_distance_from_Y_to_its_6_nearest_O_Å": [2.257, 2.258, 2.259]}, "(0/-2)_between_different_centres_above_the_valence_band_eV": [1.464, 1.466, 1.467]}}, "run_times": ["HSE06 relaxation and search for lower states of the perfect supercell, in the DFT code (144 atoms): 38 s on one H100.", "HSE06 relaxation and search for lower states, in the DFT code, 2 runs (144 atoms): 40 to 42 s each on one H100.", "HSE06 relaxations and searches for lower states under strain of the perfect supercell, in the DFT code, 2 runs (144 atoms): 71 to 140 s each on one H200.", "HSE06 relaxations and searches for lower states under strain of the perfect supercell, in the DFT code (144 atoms): 72 s on one H100.", "HSE06 relaxations and searches for lower states under strain, in the DFT code, 2 runs (144 atoms): 257 to 269 s each on one H100.", "DD-r²SCAN relaxation and search for lower states of the perfect supercell, in the DFT code (144 atoms): 51 s on one H100.", "DD-r²SCAN relaxation and search for lower states, in the DFT code, 2 runs (144 atoms): 50 to 52 s each on one H100.", "r²SCAN relaxation and search for lower states of the perfect supercell, in the DFT code (144 atoms): 185 s on 8 vCPUs (AMD EPYC).", "r²SCAN relaxation and search for lower states, in the DFT code, 2 runs (144 atoms): 308 to 385 s each on 8 vCPUs (AMD EPYC 9755)."]}